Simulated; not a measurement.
{"subject": "Segregation of Mg to the Σ3 (111)[1-10] symmetric tilt boundary of Al (fcc)", "series": ["Guests at the Σ3 (111)[1-10] symmetric tilt boundary of Al (fcc), in which the guest changes", "Mg at the grain boundaries of Al (fcc), in which the boundary changes", "Mg at the Σ3 (111)[1-10] symmetric tilt boundary of fcc metals, in which the host changes"], "method": "Plane-wave PAW r²SCAN, at a cutoff of 300 eV, with no spin–orbit coupling, zero-point energy or entropy. The periodic cell has 144 sites and one guest for every 0.83 nm² of the boundary, 9.8 Å from its images. Its size is fixed, and its second boundary, whose atoms are held, is 13.9 Å away. The learned potential PET-MAD proposed forms at the boundary from 15 starts. r²SCAN relaxed 2 of those forms, mostly the likeliest to be lowest. The perfect crystal, in a cell of 256 sites, was searched likewise. The starts had the guest both on sites and in holes, and an atom that it replaces goes to the perfect crystal. A guest beside a vacancy wasn't tried, and a large one may lie lower there. Relaxations ran to 0.015 eV/Å, looser than the program's default, on 6 k-points with a Gaussian smearing of 0.25 eV. Each energy is a single point on 24 k-points, at a smearing of 0.15 eV, with a search for lower electronic states, extrapolated to no smearing. In those the program solves a few k-points and interpolates to the rest, which isn't its default, and the search's trials take a coarser mesh. The other cells' meshes are about as dense. The other methods are such single points on r²SCAN's lowest structures, scaled to their own volume of Al: PBEsol (300 eV, lengths × 1.0048) and RPBE (300 eV, lengths × 1.0177). Neighbours are an element's atoms up to 1.25 times as far as its nearest. A Bader charge is left out where the program warned that the basins are ill-defined. A segregation energy is a form's energy less that of the guest's lowest form in the perfect crystal, so a negative one means that the boundary binds it. Whether the guest would dissolve or precipitate isn't tested.", "known_errors": "In our tests on 14 cases in metals, twice the area moved the lowest segregation energy by 0.04 eV on average (6% of the mean size, and at most 0.20 eV), and the change in the work of separation by 0.05 eV on average (5% of the mean size, and at most 0.39 eV). Harder searches on other potentials found a form over 0.05 eV lower, in the bulk or at the boundary, in none of 40 random cases, and on the faces in 1 of 40.", "lab_check": "This sort missed its lab check, of segregation energies in metals. Differences between guests' enthalpies in one metal were off by 0.43 eV, or 139% of their measured size. The median of three of our higher-energy boundaries stood for a polycrystal. Ours is the lowest site's energy at 0 K, while a measurement is made hot, and averages over many sites.", "clean_boundary": {"method": "r²SCAN", "crystal": "fcc", "sigma": 3, "disorientation_deg": 60.0, "energy_J_m2": 0.067, "excess_volume_A": 0.03, "work_of_separation_J_m2": 1.82, "roomiest_hole_radius_A": 2.0, "roomiest_hole_radius_in_the_bulk_A": 2.0, "repeat_in_coincidence_cells": 1, "found_by": "A search of 4,520 trials on interatomic potentials, ranked by the learned PET-MAD, varied the grains' slide, the boundary's number of atoms and its repeat, at the crystal's composition. r²SCAN relaxed the lowest candidates, and this is the lowest of those that ended soundly, or the simplest that ties with it."}, "in_the_perfect_crystal": [{"form": "in place of Al", "r²SCAN": {"site_without_the_guest": {"neighbours": "12 Al at a mean 2.82 Å", "Voronoi_volume_A3": 15.9}, "guest_to_neighbours_A": {"Al": [2.86, 2.86, 2.86, 2.86, 2.86, 2.86, 2.86, 2.86, 2.86, 2.86, 2.86, 2.86]}, "guest_Voronoi_volume_A3": 16.5, "largest_move_of_the_host_A": 0.03, "guest_Bader_charge_e": 1.55}}], "at_the_boundary": [{"form": "in place of Al, 2.3 Å from the plane", "such_places_per_nm2": 28.94, "r²SCAN": {"site_without_the_guest": {"neighbours": "12 Al at a mean 2.82 Å", "Voronoi_volume_A3": 16.0}, "guest_to_neighbours_A": {"Al": [2.85, 2.85, 2.86, 2.86, 2.86, 2.86, 2.86, 2.87, 2.87, 2.87, 2.87, 2.87]}, "guest_Voronoi_volume_A3": 16.6, "largest_move_of_the_host_A": 0.06, "guest_Bader_charge_e": 1.55, "segregation_energy_eV": -0.03}}, {"form": "in place of Al, on the plane", "such_places_per_nm2": 14.47, "r²SCAN": {"site_without_the_guest": {"neighbours": "12 Al at a mean 2.83 Å", "Voronoi_volume_A3": 16.1}, "guest_to_neighbours_A": {"Al": [2.86, 2.86, 2.86, 2.86, 2.86, 2.86, 2.87, 2.87, 2.87, 2.87, 2.88, 2.88]}, "guest_Voronoi_volume_A3": 16.7, "largest_move_of_the_host_A": 0.06, "guest_Bader_charge_e": 1.55, "segregation_energy_eV": 0.01}}], "lowest_form": {"segregation_energy_eV": {"r²SCAN": -0.03, "PBEsol": -0.03, "RPBE": -0.03}, "agreement": "In r²SCAN, PBEsol and RPBE the value is within 0.05 eV of zero."}, "cohesion": {"method": "The cell is parted at the weakest cut that was found for the clean boundary (others may be as weak) by 13 Å of vacuum, with a dipole correction, and relaxed. The change in the work of separation is the guest's energy on the faces less that in its lowest form at the boundary (Rice and Wang's measure), so a positive one strengthens it and a negative one embrittles it. This is ideal brittle parting, with no plasticity, and it matters only as far as the guest gathers there. r²SCAN relaxed 2 of the potential's forms on the faces.", "lab_check": "This sort passed its lab check, of the sign of a guest's effect on cohesion in metals. Most of those measurements are loose, and the size of the change is unchecked.", "with_the_guest_in_its_lowest_form_on_or_just_under_either_face": {"form": "in place of Al, 0.1 Å beyond the outermost plane of a face", "r²SCAN": {"site_without_the_guest": {"neighbours": "9 Al at a mean 2.83 Å"}, "guest_to_neighbours_A": {"Al": [2.88, 2.88, 2.88, 2.88, 2.88, 2.88, 3.07, 3.07, 3.07]}, "largest_move_of_the_host_A": 0.19, "change_in_work_function_eV": -0.09, "segregation_energy_eV": -0.3}, "change_in_work_of_separation_eV_per_guest": {"r²SCAN": -0.27, "PBEsol": -0.27, "RPBE": -0.25}, "at_this_coverage": {"r²SCAN": {"J_m2": -0.05, "percent_of_the_clean_work": -2.9}}, "agreement": "The methods agree on the sign. In r²SCAN, PBEsol and RPBE it lowers the work of separation of the boundary. They span 0.02 eV, or 7% of the largest."}, "with_the_guest_left_where_that_cut_finds_it": "the same form"}, "structure": {"about": "The lowest form at the boundary, relaxed in r²SCAN, in Å, from the guest outwards. The boundary is normal to z.", "cell": [[8.474, 4.892, 0.0], [-8.474, 4.892, 0.0], [0.0, 0.0, 27.727]], "atoms": "Mg 0.00 0.00 0.00; Al -1.43 -2.47 -0.02; Al -2.85 0.00 -0.02; Al 2.86 0.00 -0.02; Al 1.43 2.47 -0.02; Al 1.43 -2.47 -0.02; Al -1.43 2.47 -0.02; Al -1.43 -0.83 2.34; Al 1.42 0.82 -2.35; Al 0.00 1.66 2.34; Al 1.44 -0.83 2.34; Al -0.01 -1.65 -2.35; Al -1.43 0.82 -2.35; Al -2.82 1.63 2.31; Al 0.00 -3.26 2.31; Al 2.83 1.63 2.31; Al 2.82 -1.63 -2.33; Al 0.00 3.26 -2.33; Al -2.83 -1.63 -2.33; Al 0.00 0.00 4.65; Al 0.00 -4.89 -0.02; Al -4.24 2.45 -0.02; Al 4.24 2.45 -0.02; Al -4.24 -0.82 2.32; Al 4.25 -0.82 2.31; Al 4.24 0.82 -2.33; Al -4.25 0.82 -2.33; Al 1.41 -0.82 -4.65; Al 0.00 1.63 -4.65; Al -1.42 -0.82 -4.65; Al -1.41 2.45 4.64; Al 1.42 -2.45 4.64; Al -2.83 0.00 4.64; Al -1.41 -2.45 4.64; Al 1.42 2.45 4.64; Al 2.83 0.00 4.64; Al -5.65 0.00 -0.02; Al 5.65 0.00 -0.02; Al 2.82 1.63 -4.65; Al -0.01 -3.27 -4.65; Al -2.83 1.63 -4.65; Al -5.64 1.63 2.31; Al 5.64 1.63 2.31; Al 5.64 -1.63 -2.33; Al -5.65 -1.63 -2.33; Al 4.23 -0.82 -4.64; Al 1.41 4.07 -4.64; Al -4.24 -0.82 -4.64; Al -4.23 2.45 4.63; Al 0.00 -4.89 4.63; Al -4.23 -2.45 4.63; Al 0.00 0.00 -6.95; Al 1.41 0.82 6.93; Al -1.41 0.82 6.93; Al 0.00 -1.63 6.93; Al -5.65 0.00 4.64; Al 5.65 0.00 4.64; Al -7.06 -0.81 2.31; Al 7.06 0.81 -2.33; Al 7.06 -0.80 2.31; Al -7.07 0.81 -2.33; Al 5.64 1.63 -4.64; Al -5.65 1.63 -4.64; Al 2.82 0.00 -6.95; Al 1.41 2.44 -6.95; Al 1.41 -2.45 -6.95; Al -1.42 2.44 -6.95; Al -1.42 -2.45 -6.95; Al -2.83 0.00 -6.95; Al 0.00 3.26 6.93; Al 2.82 -1.63 6.93; Al -2.82 -1.63 6.93; Al 4.24 0.82 6.94; Al -4.24 0.82 6.94; Al 7.06 -0.82 -4.64; Al 4.23 -2.45 -6.95; Al 0.00 4.89 -6.95; Al 4.23 2.44 -6.95; Al 5.64 0.00 -6.95; Al -5.65 0.00 -6.95; Al 5.65 -1.63 6.94; Al -5.65 -1.63 6.94; Al 1.41 -0.82 9.24; Al 0.00 1.63 9.24; Al -1.42 -0.82 9.24; Al 1.40 0.81 -9.25; Al -1.42 0.81 -9.25; Al -0.01 -1.64 -9.25; Al 2.82 1.63 9.24; Al -2.83 1.63 9.24; Al 0.00 -3.26 9.24; Al 2.81 -1.64 -9.25; Al -0.01 3.26 -9.25; Al -2.83 -1.64 -9.25; Al 7.06 0.81 6.94; Al -7.06 0.81 6.94; Al 1.41 4.07 9.24; Al 4.23 -0.82 9.24; Al -1.41 4.07 9.24; Al 2.82 -3.26 9.24; Al -4.24 -0.82 9.24; Al 4.23 0.81 -9.25; Al 2.81 3.26 -9.25; Al 1.40 -4.08 -9.25; Al -4.25 0.81 -9.25; Al 5.65 1.63 9.24; Al 5.64 -1.64 -9.25; Al -0.01 0.00 11.54; Al 7.05 0.81 -9.25; Al 1.40 -0.82 -11.57; Al -0.01 1.62 -11.57; Al -1.42 -0.82 -11.57; Al 2.82 0.00 11.54; Al 1.40 2.44 11.54; Al 1.41 -2.45 11.54; Al -1.42 2.44 11.54; Al -1.42 -2.45 11.54; Al -2.83 0.00 11.54; Al 2.81 1.62 -11.57; Al -0.01 -3.27 -11.57; Al -2.84 1.62 -11.57; Al 4.22 -0.82 -11.57; Al 1.40 4.07 -11.57; Al 2.81 -3.27 -11.57; Al -4.25 -0.82 -11.57; Al 4.23 2.44 11.54; Al -4.24 2.44 11.54; Al 5.64 0.00 11.54; Al -5.66 0.00 11.54; Al 5.64 1.62 -11.57; Al 7.05 -0.82 -11.57; Al 1.40 0.81 13.84; Al -1.42 0.81 13.84; Al -0.01 -1.64 13.84; Al 2.81 -1.64 13.84; Al -0.01 3.26 13.84; Al -2.84 -1.64 13.84; Al 8.47 0.00 11.54; Al 4.23 0.81 13.84; Al 2.81 3.26 13.84; Al 1.40 -4.08 13.84; Al -4.25 0.81 13.84; Al 5.64 -1.64 13.84; Al 7.05 0.81 13.84"}, "run_times": ["relaxations with the learned potential PET-MAD, which propose the guest's sites, 3 runs (144 to 256 atoms): 123 to 500 s each on 16 vCPUs (AMD EPYC, Intel Xeon).", "r²SCAN relaxation, 12 runs (144 to 257 atoms): 44 to 268 s each on 8 vCPUs (AMD EPYC, Intel Xeon).", "r²SCAN single point, with a search for lower electronic states, in the DFT code, 2 runs (256 atoms): 177 to 224 s each on 32 vCPUs (AMD EPYC, Intel Xeon).", "PBEsol stresses of the perfect crystal, for its lattice, in the DFT code (1 atoms): 4 s on 16 vCPUs (AMD EPYC).", "PBEsol single point, with a search for lower electronic states, in the DFT code, 4 runs (144 to 256 atoms): 13 to 17 s each on one H100.", "RPBE stresses of the perfect crystal, for its lattice, in the DFT code (1 atoms): 4 s on 16 vCPUs (AMD EPYC).", "RPBE single point, with a search for lower electronic states, in the DFT code, 4 runs (144 to 256 atoms): 14 to 22 s each on one H100.", "r²SCAN single point, with a search for lower electronic states, in the DFT code, 4 runs (144 atoms): 95 to 169 s each on 16 vCPUs (AMD EPYC, Intel Xeon).", "PBEsol single point, with a search for lower electronic states, in the DFT code, 2 runs (144 atoms): 80 to 150 s each on 16 vCPUs (Intel Xeon).", "RPBE single point, with a search for lower electronic states, in the DFT code, 2 runs (144 atoms): 70 to 114 s each on 16 vCPUs (AMD EPYC, Intel Xeon).", "r²SCAN single point, with a search for lower electronic states, in the DFT code (144 atoms): 16 s on one H100."]}